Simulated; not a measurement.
{"subject": "Diffusion of Al's own atoms along the Σ11 (332)[1-10] symmetric tilt boundary of Al (fcc)", "series": ["Solutes and the host's own atoms diffusing along the Σ11 (332)[1-10] symmetric tilt boundary of Al (fcc), in which the moving element changes", "Diffusion of the host's own atoms along grain boundaries of Al (fcc), in which the boundary changes", "Diffusion of the host's own atoms along the Σ11 (332)[1-10] symmetric tilt boundary of metals, in which the host changes"], "method": "Plane-wave PAW r²SCAN, at a cutoff of 300 eV, with no spin–orbit coupling, zero-point energy, tunnelling or entropy. The periodic cell has 204 sites and one defect, 8.5 Å from its images. Its size is fixed, as are the atoms at its second boundary, 14.8 Å away. The perfect crystal's cell has 108 sites, and meshes that are about as dense. A learned potential proposed the defect's forms and the hops between them, some of several atoms at once, within about 4.5 Å of the boundary. An optimiser of ours then relaxed on r²SCAN's forces the forms that might be lowest, and the forms and saddles of the lowest routes, aiming at 0.03 eV/Å, on 3 k-points and with a Gaussian smearing of 0.25 eV. Those runs had no spin. Hops in which atoms pass from site to site in a ring round the cell were left out. Each relaxed hop was traced from end to end, in steps that move no atom by more than about 1 Å, so a short one may have no points but its ends and its top. No frequencies were calculated. Each energy is a single point on 17 k-points, with a search for lower electronic states, extrapolated from a smearing of 0.15 eV. There the program solves a few k-points and interpolates to the rest, and the search's trials take a coarser mesh. The other methods are such single points on r²SCAN's deciding structures, on 17 k-points, scaled to their own volume of Al: PBEsol (300 eV, lengths × 1.0048) and RPBE (300 eV, lengths × 1.0177). Lengths, charges and moments are r²SCAN's. A route is a chain of hops that carries the defect on without end, at least partly along the named direction, and its migration barrier is its highest point over that defect's lowest form. An activation energy adds the cost of forming that defect, with the host's atoms taken from or given to the perfect crystal.", "known_errors": "In random cases without a gap, a second search, twice as hard and on another potential, changed the easiest direction's value by 0.03 eV on average (2% of the mean value), and by over 0.1 eV in 4 of 32, and the other direction's by 0.02 eV on average (1% of the mean value), and by over 0.1 eV in 3 of 32. In tests, mostly of metals' grain boundaries, a new search in a cell of about twice the area changed the easiest direction's value by 0.15 eV on average (8% of the mean value), and by over 0.1 eV in 7 of 12, and the other direction's by 0.13 eV on average (6% of the mean value), and by over 0.1 eV in 3 of 11. One ordered boundary or interface at 0 K isn't a real one, which is more disordered and has many routes.", "lab_check": "This sort missed its lab check, of activation energies in metals. Differences between guests in one metal were off by 0.41 eV, or 148% of their measured size. Differences between metals' self-diffusion were off by 0.50 eV, or 54% of their measured size. Most guests' measurements are of the triple product, which includes segregation, and were compared with the route's top over the guest in the perfect crystal. The median of three of our higher-energy boundaries stood for a polycrystal. Each was taken in its easiest direction, though a real polycrystal needs the harder ones too.", "clean_boundary": {"method": "r²SCAN", "crystal": "fcc", "sigma": 11, "disorientation_deg": 50.48, "energy_J_m2": 0.542, "excess_volume_A": 0.36, "work_of_separation_J_m2": 1.48, "roomiest_hole_radius_A": 2.29, "roomiest_hole_radius_in_the_bulk_A": 2.0, "repeat_in_coincidence_cells": 1, "found_by": "A search of 1,744 trials on interatomic potentials, ranked by the learned PET-MAD, varied the grains' slide, the boundary's number of atoms and its repeat, at the crystal's composition. r²SCAN relaxed the lowest candidates, and this is the lowest of those that ended soundly, or the simplest that ties with it."}, "doubts": ["Some of these results are doubtful; see the notes after them."], "in_the_perfect_crystal": [{"defect": "the Al vacancy", "searched": {"PET-MAD": {"starts": 5, "forms": 1, "paths": 1}, "r²SCAN": {"forms": 1, "paths": 1}}, "forms": [{"form": "A", "emptiest_Al_site_before_it_was_emptied": {"neighbours_A": {"Al": [2.82, 2.82, 2.82, 2.82, 2.82, 2.82, 2.82, 2.82, 2.82, 2.82, 2.82, 2.82]}, "next_atom_beyond_those_A": 3.99, "Voronoi_volume_A3": 15.9}, "nearest_atom_to_that_site_now_A": 2.78, "over_the_lowest_form_eV": {"r²SCAN": 0.0}}], "formation_energy_eV": {"r²SCAN": 0.74, "PBEsol": 0.76, "RPBE": 0.65}, "main_hops": [{"hop": 1, "between_forms": ["A", "A"], "atoms_that_move_A": [["Al", 2.74]], "Al_at_the_top": {"neighbours_A": {"Al": [2.58, 2.59, 2.59, 2.59, 3.06, 3.06, 3.06, 3.06]}, "next_atom_beyond_those_A": 3.7, "Voronoi_volume_A3": 19.9}, "top_over_its_two_ends_eV": {"r²SCAN": [0.77, 0.77]}, "top_over_the_lowest_form_eV": {"r²SCAN": 0.77}}], "lowest_route_in_any_direction": {"hops_in_a_repeat": 1, "repeat_A": 2.83, "highest_hop": 1, "migration_barrier_eV": {"r²SCAN": 0.77, "PBEsol": 0.63, "RPBE": 0.6}}}, {"defect": "the Al interstitial", "searched": {"PET-MAD": {"starts": 32, "forms": 1, "paths": 62}, "r²SCAN": {"forms": 1, "paths": 1, "further_tops_looked_at": 1}}, "forms": [{"form": "A", "Al_atom_farthest_off_a_site": {"neighbours_A": {"Al": [2.35, 2.48, 2.49, 2.49, 2.49, 2.78, 2.93, 2.93, 2.94, 2.95]}, "next_atom_beyond_those_A": 4.03, "Voronoi_volume_A3": 14.0, "from_the_nearest_Al_site_A": 1.18}, "host_atoms_well_off_their_sites": 2, "over_the_lowest_form_eV": {"r²SCAN": 0.0}}], "formation_energy_eV": {"r²SCAN": 3.59, "PBEsol": 3.03, "RPBE": 2.84}, "main_hops": [{"hop": 1, "between_forms": ["A", "A"], "atoms_that_move_A": [["Al", 1.16], ["Al", 0.9], ["Al", 0.9]], "Al_at_the_top": {"neighbours_A": {"Al": [2.39, 2.39, 2.47, 2.47, 2.58, 2.58, 2.87, 2.88]}, "next_atom_beyond_those_A": 3.49, "Voronoi_volume_A3": 14.0}, "top_over_its_two_ends_eV": {"r²SCAN": [0.14, 0.14]}, "top_over_the_lowest_form_eV": {"r²SCAN": 0.14}}], "lowest_route_in_any_direction": {"hops_in_a_repeat": 2, "repeat_A": 3.99, "highest_hop": 1, "migration_barrier_eV": {"r²SCAN": 0.14, "PBEsol": 0.11, "RPBE": 0.11}}}], "at_the_boundary": [{"defect": "the Al vacancy", "searched": {"PET-MAD": {"starts": 42, "forms": 11, "paths": 44}, "r²SCAN": {"forms": 9, "paths": 4, "further_tops_looked_at": 6}}, "forms": [{"form": "A", "emptiest_Al_site_before_it_was_emptied": {"height_A": 0.59, "neighbours_A": {"Al": [2.66, 2.69, 2.72, 2.72, 2.75, 2.75, 2.8, 2.8, 2.82, 2.82]}, "next_atom_beyond_those_A": 3.77, "Voronoi_volume_A3": 16.3}, "nearest_atom_to_that_site_now_A": 2.4, "over_the_lowest_form_eV": {"r²SCAN": 0.0}}, {"form": "B", "emptiest_Al_site_before_it_was_emptied": {"height_A": 1.27, "neighbours_A": {"Al": [2.66, 2.77, 2.77, 2.78, 2.78, 2.82, 2.82, 2.85, 2.91, 2.91]}, "next_atom_beyond_those_A": 3.54, "Voronoi_volume_A3": 17.5}, "nearest_atom_to_that_site_now_A": 2.5, "over_the_lowest_form_eV": {"r²SCAN": 0.04}}, {"form": "C", "emptiest_Al_site_before_it_was_emptied": {"height_A": 1.69, "neighbours_A": {"Al": [2.75, 2.75, 2.77, 2.82, 2.82, 2.82, 2.82, 2.83, 2.83, 2.91, 2.91, 2.94]}, "next_atom_beyond_those_A": 3.95, "Voronoi_volume_A3": 16.0}, "nearest_atom_to_that_site_now_A": 2.61, "over_the_lowest_form_eV": {"r²SCAN": 0.15}}, {"form": "D", "emptiest_Al_site_before_it_was_emptied": {"height_A": 3.39, "neighbours_A": {"Al": [2.77, 2.77, 2.77, 2.77, 2.82, 2.82, 2.82, 2.83, 2.83, 2.83, 2.83, 3.01]}, "next_atom_beyond_those_A": 3.97, "Voronoi_volume_A3": 15.9}, "nearest_atom_to_that_site_now_A": 2.64, "over_the_lowest_form_eV": {"r²SCAN": 0.18}}, {"form": "E", "emptiest_Al_site_before_it_was_emptied": {"height_A": 2.56, "neighbours_A": {"Al": [2.72, 2.72, 2.77, 2.77, 2.81, 2.81, 2.81, 2.82, 2.82, 2.91, 2.91]}, "next_atom_beyond_those_A": 3.88, "Voronoi_volume_A3": 16.6}, "nearest_atom_to_that_site_now_A": 2.64, "over_the_lowest_form_eV": {"r²SCAN": 0.18}}, {"form": "F", "emptiest_Al_site_before_it_was_emptied": {"height_A": 2.96, "neighbours_A": {"Al": [2.69, 2.77, 2.77, 2.82, 2.82, 2.82, 2.83, 2.83, 2.91, 2.91, 2.96, 2.96]}, "next_atom_beyond_those_A": 3.85, "Voronoi_volume_A3": 16.2}, "nearest_atom_to_that_site_now_A": 2.49, "over_the_lowest_form_eV": {"r²SCAN": 0.22}}, {"form": "G", "emptiest_Al_site_before_it_was_emptied": {"height_A": 3.81, "neighbours_A": {"Al": [2.81, 2.82, 2.82, 2.82, 2.82, 2.82, 2.82, 2.83, 2.83, 2.84, 2.84, 2.85]}, "next_atom_beyond_those_A": 3.99, "Voronoi_volume_A3": 16.0}, "nearest_atom_to_that_site_now_A": 2.73, "over_the_lowest_form_eV": {"r²SCAN": 0.25}}, {"form": "H", "emptiest_Al_site_before_it_was_emptied": {"height_A": 0.63, "neighbours_A": {"Al": [2.78, 2.78, 2.8, 2.8, 2.82, 2.82, 2.93, 2.93, 2.94, 2.96, 2.96, 3.01]}, "next_atom_beyond_those_A": 4.07, "Voronoi_volume_A3": 17.0}, "nearest_atom_to_that_site_now_A": 2.66, "over_the_lowest_form_eV": {"r²SCAN": 0.26}}], "formation_energy_eV": {"r²SCAN": 0.52, "PBEsol": 0.52, "RPBE": 0.46}, "main_hops": [{"hop": 1, "between_forms": ["A", "B"], "atoms_that_move_A": [["Al", 2.24]], "Al_at_the_top": {"height_A": 0.28, "neighbours_A": {"Al": [2.73, 2.74, 2.76, 2.76, 2.9, 2.9, 3.15, 3.18, 3.39, 3.4, 3.42, 3.42]}, "next_atom_beyond_those_A": 3.77, "Voronoi_volume_A3": 21.0}, "top_over_its_two_ends_eV": {"r²SCAN": [0.13, 0.09]}, "top_over_the_lowest_form_eV": {"r²SCAN": 0.13}}, {"hop": 2, "between_forms": ["A", "E"], "atoms_that_move_A": [["Al", 2.57]], "Al_at_the_top": {"height_A": 1.06, "neighbours_A": {"Al": [2.6, 2.65, 2.67, 2.77, 2.9, 3.0, 3.19, 3.25]}, "next_atom_beyond_those_A": 3.43, "Voronoi_volume_A3": 20.3}, "top_over_its_two_ends_eV": {"r²SCAN": [0.41, 0.23]}, "top_over_the_lowest_form_eV": {"r²SCAN": 0.41}}, {"hop": 3, "between_forms": ["B", "H"], "atoms_that_move_A": [["Al", 2.6]], "Al_at_the_top": {"height_A": 0.32, "neighbours_A": {"Al": [2.6, 2.7, 2.75, 2.85, 2.98, 2.99, 3.29, 3.31]}, "next_atom_beyond_those_A": 3.52, "Voronoi_volume_A3": 21.3}, "top_over_its_two_ends_eV": {"r²SCAN": [0.46, 0.24]}, "top_over_the_lowest_form_eV": {"r²SCAN": 0.5}}, {"hop": 4, "between_forms": ["A", "H"], "atoms_that_move_A": [["Al", 2.67]], "Al_at_the_top": {"height_A": 0.57, "neighbours_A": {"Al": [2.59, 2.59, 2.62, 2.63]}, "next_atom_beyond_those_A": 2.93, "Voronoi_volume_A3": 19.5}, "top_over_its_two_ends_eV": {"r²SCAN": [0.72, 0.46]}, "top_over_the_lowest_form_eV": {"r²SCAN": 0.72}}], "lowest_route_along_[1-10]": {"hops_in_a_repeat": 2, "repeat_A": {"[1-10]": 2.82, "[11-3]": 0.0}, "highest_hop": 2, "migration_barrier_eV": {"r²SCAN": 0.41, "PBEsol": 0.3, "RPBE": 0.28}}, "lowest_route_along_[11-3]": {"hops_in_a_repeat": 6, "repeat_A": {"[1-10]": 5.65, "[11-3]": 13.25}, "highest_hop": 4, "migration_barrier_eV": {"r²SCAN": 0.72, "PBEsol": 0.59, "RPBE": 0.55}}}, {"defect": "the Al interstitial", "searched": {"PET-MAD": {"starts": 107, "forms": 10, "paths": 552}, "r²SCAN": {"forms": 6, "paths": 2, "further_tops_looked_at": 14}}, "forms": [{"form": "A", "Al_atom_farthest_off_a_site": {"height_A": 0.53, "neighbours_A": {"Al": [2.53, 2.57, 2.57, 2.57, 2.62, 2.63, 2.68, 2.68]}, "next_atom_beyond_those_A": 3.59, "Voronoi_volume_A3": 15.4, "from_the_nearest_Al_site_A": 2.25}, "host_atoms_well_off_their_sites": 1, "over_the_lowest_form_eV": {"r²SCAN": 0.0}}, {"form": "B", "Al_atom_farthest_off_a_site": {"height_A": 0.14, "neighbours_A": {"Al": [2.56, 2.57, 2.64, 2.64, 2.69, 2.72, 2.98, 2.99, 2.99]}, "next_atom_beyond_those_A": 3.35, "Voronoi_volume_A3": 16.7, "from_the_nearest_Al_site_A": 1.65}, "host_atoms_well_off_their_sites": 3, "over_the_lowest_form_eV": {"r²SCAN": 0.43}}, {"form": "C", "Al_atom_farthest_off_a_site": {"height_A": 0.35, "neighbours_A": {"Al": [2.52, 2.57, 2.58, 2.61, 2.66, 2.69, 2.71, 2.73]}, "next_atom_beyond_those_A": 3.45, "Voronoi_volume_A3": 16.5, "from_the_nearest_Al_site_A": 2.1}, "host_atoms_well_off_their_sites": 2, "over_the_lowest_form_eV": {"r²SCAN": 0.54}}, {"form": "D", "Al_atom_farthest_off_a_site": {"height_A": 0.56, "neighbours_A": {"Al": [2.52, 2.57, 2.58, 2.59, 2.65, 2.65, 2.71, 2.74, 2.81]}, "next_atom_beyond_those_A": 3.59, "Voronoi_volume_A3": 15.0, "from_the_nearest_Al_site_A": 2.23}, "host_atoms_well_off_their_sites": 2, "over_the_lowest_form_eV": {"r²SCAN": 0.64}}, {"form": "E", "Al_atom_farthest_off_a_site": {"height_A": 0.52, "neighbours_A": {"Al": [2.53, 2.58, 2.6, 2.61, 2.65, 2.65, 2.67, 2.68]}, "next_atom_beyond_those_A": 3.55, "Voronoi_volume_A3": 16.2, "from_the_nearest_Al_site_A": 2.23}, "host_atoms_well_off_their_sites": 2, "over_the_lowest_form_eV": {"r²SCAN": 0.83}}], "formation_energy_eV": {"r²SCAN": 0.6, "PBEsol": 0.49, "RPBE": 0.45}, "main_hops": [{"hop": 1, "between_forms": ["A", "A"], "atoms_that_move_A": [["Al", 2.82]], "Al_at_the_top": {"height_A": 0.62, "neighbours_A": {"Al": [2.42, 2.46, 2.56, 2.7, 2.7, 2.72, 2.73]}, "next_atom_beyond_those_A": 3.21, "Voronoi_volume_A3": 16.1}, "top_over_its_two_ends_eV": {"r²SCAN": [0.5, 0.5]}, "top_over_the_lowest_form_eV": {"r²SCAN": 0.5}}, {"hop": 2, "between_forms": ["A", "A"], "atoms_that_move_A": [["Al", 2.69], ["Al", 2.64], ["Al", 2.28]], "Al_at_the_top": {"height_A": 0.5, "neighbours_A": {"Al": [2.64, 2.65, 2.66, 2.66, 2.86, 2.87, 2.9, 3.03, 3.18, 3.2]}, "next_atom_beyond_those_A": 3.54, "Voronoi_volume_A3": 17.7}, "top_over_its_two_ends_eV": {"r²SCAN": [0.91, 0.91]}, "top_over_the_lowest_form_eV": {"r²SCAN": 0.91}}], "lowest_route_along_[1-10]": {"hops_in_a_repeat": 1, "repeat_A": {"[1-10]": 2.82, "[11-3]": 0.0}, "highest_hop": 1, "migration_barrier_eV": {"r²SCAN": 0.5, "PBEsol": 0.39, "RPBE": 0.38}}, "lowest_route_along_[11-3]": {"hops_in_a_repeat": 2, "repeat_A": {"[1-10]": 5.65, "[11-3]": 13.25}, "highest_hop": 2, "migration_barrier_eV": {"r²SCAN": 0.91, "PBEsol": 0.77, "RPBE": 0.7}}}], "result": {"in the perfect crystal": {"carried_in_r²SCAN_by": "the Al vacancy", "activation_energy_eV": {"r²SCAN": 1.52, "PBEsol": 1.39, "RPBE": 1.24}}, "along [1-10]": {"carried_in_r²SCAN_by": "the Al vacancy", "activation_energy_eV": {"r²SCAN": 0.93, "PBEsol": 0.81, "RPBE": 0.74}}, "along [11-3]": {"carried_in_r²SCAN_by": "the Al vacancy", "activation_energy_eV": {"r²SCAN": 1.24, "PBEsol": 1.11, "RPBE": 1.01}}, "easiest_direction_less_the_perfect_crystal_eV": {"r²SCAN": -0.59, "PBEsol": -0.58, "RPBE": -0.51}, "agreement": "The methods agree on the sign. In r²SCAN, PBEsol and RPBE the activation energy is lower along the boundary. They span 0.08 eV, or 14% of the largest.", "log10_rates": {"about": "The common logarithm of (kT/h) exp(−E/kT), per second, with that activation energy as E. The prefactor is assumed, and entropies and correlation are left out, so it may be off by a few powers of ten.", "at_100_C": {"easiest direction": {"r²SCAN": 0.3, "PBEsol": 2.0, "RPBE": 2.9, "spread": 2.6}, "perfect crystal": {"r²SCAN": -7.6, "PBEsol": -5.9, "RPBE": -3.9, "spread": 3.7}}, "at_400_C": {"easiest direction": {"r²SCAN": 6.2, "PBEsol": 7.1, "RPBE": 7.6, "spread": 1.4}, "perfect crystal": {"r²SCAN": 1.8, "PBEsol": 2.7, "RPBE": 3.9, "spread": 2.1}}}}, "structures": {"of": "the Al vacancy, at the boundary, relaxed in r²SCAN", "cell_A": [[8.4739, 0.0, 0.0], [0.0, 13.2488, 0.0], [0.0, 0.0, 29.6866]], "boundary_at_z_A": 14.84, "symbols": "Al Al Al Al Al Al Al Al Al Al Al Al Al Al Al Al Al Al Al Al Al Al Al Al Al Al Al Al Al Al Al Al Al Al Al Al Al Al Al Al Al Al Al Al Al Al Al Al Al Al Al Al Al Al Al Al Al Al Al Al Al Al Al Al Al Al Al Al Al Al Al Al Al Al Al Al Al Al Al Al Al Al Al Al Al Al Al Al Al Al Al Al Al Al Al Al Al Al Al Al Al Al Al Al Al Al Al Al Al Al Al Al Al Al Al Al Al Al Al Al Al Al Al Al Al Al Al Al Al Al Al Al Al Al Al Al Al Al Al Al Al Al Al Al Al Al Al Al Al Al Al Al Al Al Al Al Al Al Al Al Al Al Al Al Al Al Al Al Al Al Al Al Al Al Al Al Al Al Al Al Al Al Al Al Al Al Al Al Al Al Al Al Al Al Al Al Al Al Al Al Al Al Al", "lowest_form_A": [[0.71, 9.9, 0.59], [2.12, 12.33, 0.63], [0.71, 1.39, 1.27], [2.12, 3.9, 1.68], [0.71, 6.35, 1.85], [0.71, 12.97, 27.83], [2.12, 10.52, 28.0], [0.71, 8.01, 28.41], [2.12, 5.7, 29.05], [0.71, 3.28, 29.09], [3.53, 9.9, 0.59], [4.94, 12.33, 0.63], [3.53, 1.39, 1.27], [4.94, 3.9, 1.68], [3.53, 6.35, 1.85], [3.53, 12.97, 27.83], [4.94, 10.52, 28.0], [3.53, 8.01, 28.41], [4.94, 5.7, 29.05], [3.53, 3.28, 29.09], [6.36, 9.9, 0.59], [7.77, 12.33, 0.63], [6.36, 1.39, 1.27], [7.77, 3.9, 1.68], [6.36, 6.35, 1.85], [6.36, 12.97, 27.83], [7.77, 10.52, 28.0], [6.36, 8.01, 28.41], [7.77, 5.7, 29.05], [6.36, 3.28, 29.09], [2.12, 8.67, 2.57], [0.7, 11.18, 2.97], [2.12, 0.29, 3.4], [0.71, 2.7, 3.81], [2.13, 5.14, 4.17], [0.72, 7.5, 4.66], [2.12, 9.94, 5.09], [0.72, 12.34, 5.55], [2.13, 1.51, 5.95], [0.72, 3.92, 6.36], [2.14, 6.31, 6.8], [0.73, 8.73, 7.21], [2.14, 11.13, 7.67], [0.72, 0.3, 8.1], [2.14, 2.69, 8.52], [0.74, 5.11, 8.93], [2.14, 7.53, 9.36], [0.74, 9.93, 9.81], [2.15, 12.36, 10.23], [0.74, 1.47, 10.7], [2.15, 3.9, 11.06], [0.75, 6.33, 11.48], [2.15, 8.74, 12.04], [0.78, 11.17, 12.35], [2.16, 0.24, 13.05], [0.75, 2.7, 13.17], [2.16, 5.2, 13.6], [0.76, 7.55, 14.21], [2.16, 3.29, 15.44], [0.76, 0.87, 15.49], [2.16, 11.72, 15.89], [0.78, 9.31, 16.44], [2.16, 6.84, 16.63], [0.75, 4.53, 17.4], [2.16, 2.02, 17.81], [0.77, 12.9, 18.16], [2.15, 10.51, 18.6], [0.74, 8.07, 18.95], [2.15, 5.72, 19.48], [0.74, 3.28, 19.91], [2.15, 0.86, 20.35], [0.74, 11.7, 20.74], [2.14, 9.3, 21.15], [0.73, 6.91, 21.59], [2.14, 4.49, 22.02], [0.73, 2.08, 22.48], [2.14, 12.92, 22.9], [0.72, 10.53, 23.32], [2.13, 8.12, 23.74], [0.72, 5.71, 24.14], [2.13, 3.3, 24.6], [0.72, 0.86, 25.03], [2.13, 11.75, 25.51], [0.71, 9.32, 25.87], [2.12, 6.9, 26.29], [0.71, 4.55, 26.72], [2.12, 2.04, 27.12], [4.95, 8.67, 2.57], [3.53, 11.18, 2.97], [4.94, 0.29, 3.4], [3.54, 2.7, 3.81], [4.96, 5.14, 4.17], [3.54, 7.5, 4.66], [4.95, 9.94, 5.09], [3.54, 12.34, 5.56], [4.95, 1.51, 5.95], [3.54, 3.92, 6.36], [4.96, 6.31, 6.79], [3.55, 8.73, 7.21], [4.96, 11.13, 7.68], [3.55, 0.3, 8.1], [4.97, 2.69, 8.52], [3.55, 5.1, 8.93], [4.97, 7.52, 9.33], [3.55, 9.93, 9.81], [4.96, 12.35, 10.24], [3.56, 1.47, 10.7], [4.97, 3.91, 11.06], [3.56, 6.33, 11.48], [4.97, 8.67, 11.89], [3.53, 11.17, 12.36], [4.99, 0.24, 13.02], [3.58, 2.7, 13.17], [4.97, 5.22, 13.6], [3.56, 7.55, 14.21], [5.0, 9.9, 14.25], [4.99, 3.3, 15.44], [3.58, 0.88, 15.49], [4.98, 11.81, 16.07], [3.55, 9.31, 16.43], [4.99, 6.83, 16.66], [3.57, 4.53, 17.4], [4.98, 2.02, 17.8], [3.55, 12.9, 18.17], [4.97, 10.5, 18.6], [3.56, 8.07, 18.94], [4.97, 5.71, 19.48], [3.56, 3.28, 19.91], [4.97, 0.86, 20.35], [3.56, 11.7, 20.74], [4.97, 9.3, 21.15], [3.55, 6.91, 21.59], [4.96, 4.49, 22.02], [3.55, 2.08, 22.48], [4.96, 12.92, 22.9], [3.55, 10.53, 23.32], [4.96, 8.12, 23.74], [3.54, 5.71, 24.14], [4.95, 3.3, 24.6], [3.54, 0.86, 25.03], [4.96, 11.76, 25.51], [3.54, 9.32, 25.88], [4.94, 6.9, 26.29], [3.53, 4.55, 26.72], [4.95, 2.04, 27.12], [7.77, 8.67, 2.57], [6.36, 11.18, 2.97], [7.77, 0.29, 3.4], [6.36, 2.7, 3.81], [7.78, 5.14, 4.17], [6.36, 7.5, 4.66], [7.77, 9.94, 5.09], [6.36, 12.34, 5.55], [7.78, 1.51, 5.95], [6.37, 3.92, 6.35], [7.79, 6.31, 6.79], [6.38, 8.73, 7.21], [7.79, 11.13, 7.68], [6.37, 0.3, 8.1], [7.79, 2.69, 8.52], [6.38, 5.1, 8.93], [7.79, 7.52, 9.33], [6.38, 9.93, 9.79], [7.81, 12.35, 10.24], [6.38, 1.46, 10.69], [7.8, 3.91, 11.06], [6.39, 6.32, 11.48], [7.81, 8.67, 11.89], [6.39, 11.18, 12.3], [7.81, 0.24, 13.02], [6.4, 2.7, 13.16], [7.82, 5.22, 13.6], [6.4, 7.5, 14.2], [7.81, 9.91, 14.25], [7.82, 3.3, 15.44], [6.4, 0.88, 15.48], [7.82, 11.81, 16.07], [6.4, 9.29, 16.52], [7.82, 6.84, 16.66], [6.4, 4.53, 17.41], [7.81, 2.02, 17.8], [6.4, 12.91, 18.21], [7.81, 10.5, 18.6], [6.39, 8.06, 18.99], [7.8, 5.72, 19.48], [6.39, 3.28, 19.91], [7.8, 0.86, 20.36], [6.39, 11.7, 20.75], [7.8, 9.3, 21.15], [6.38, 6.91, 21.6], [7.79, 4.49, 22.02], [6.38, 2.08, 22.48], [7.79, 12.92, 22.9], [6.37, 10.53, 23.33], [7.78, 8.12, 23.74], [6.37, 5.71, 24.14], [7.78, 3.3, 24.6], [6.37, 0.86, 25.02], [7.78, 11.76, 25.52], [6.36, 9.32, 25.87], [7.77, 6.9, 26.29], [6.36, 4.55, 26.72], [7.78, 2.04, 27.12]], "top_of_the_easiest_route_A": [[0.71, 9.9, 0.59], [2.12, 12.33, 0.63], [0.71, 1.39, 1.27], [2.12, 3.9, 1.68], [0.71, 6.35, 1.85], [0.71, 12.97, 27.83], [2.12, 10.52, 28.0], [0.71, 8.01, 28.41], [2.12, 5.7, 29.05], [0.71, 3.28, 29.09], [3.53, 9.9, 0.59], [4.94, 12.33, 0.63], [3.53, 1.39, 1.27], [4.94, 3.9, 1.68], [3.53, 6.35, 1.85], [3.53, 12.97, 27.83], [4.94, 10.52, 28.0], [3.53, 8.01, 28.41], [4.94, 5.7, 29.05], [3.53, 3.28, 29.09], [6.36, 9.9, 0.59], [7.77, 12.33, 0.63], [6.36, 1.39, 1.27], [7.77, 3.9, 1.68], [6.36, 6.35, 1.85], [6.36, 12.97, 27.83], [7.77, 10.52, 28.0], [6.36, 8.01, 28.41], [7.77, 5.7, 29.05], [6.36, 3.28, 29.09], [2.12, 8.67, 2.57], [0.7, 11.18, 2.97], [2.12, 0.29, 3.4], [0.71, 2.7, 3.81], [2.12, 5.14, 4.17], [0.71, 7.49, 4.66], [2.12, 9.93, 5.08], [0.71, 12.34, 5.54], [2.12, 1.51, 5.95], [0.71, 3.92, 6.35], [2.12, 6.31, 6.79], [0.71, 8.73, 7.22], [2.12, 11.13, 7.66], [0.71, 0.3, 8.09], [2.13, 2.69, 8.52], [0.72, 5.09, 8.94], [2.13, 7.52, 9.35], [0.73, 9.94, 9.84], [2.1, 12.34, 10.24], [0.72, 1.44, 10.71], [2.13, 3.9, 11.06], [0.72, 6.34, 11.48], [2.14, 8.74, 11.98], [1.45, 10.71, 13.79], [2.16, 0.17, 13.03], [0.75, 2.66, 13.17], [2.11, 5.22, 13.6], [0.71, 7.64, 14.16], [2.18, 3.31, 15.43], [0.79, 0.9, 15.49], [2.24, 11.79, 16.08], [0.75, 9.36, 16.38], [2.14, 6.87, 16.62], [0.76, 4.56, 17.39], [2.18, 2.04, 17.81], [0.78, 12.93, 18.2], [2.16, 10.52, 18.61], [0.75, 8.09, 18.93], [2.16, 5.73, 19.47], [0.76, 3.29, 19.91], [2.16, 0.88, 20.37], [0.75, 11.72, 20.75], [2.15, 9.31, 21.16], [0.74, 6.93, 21.59], [2.15, 4.5, 22.02], [0.74, 2.1, 22.48], [2.15, 12.93, 22.9], [0.73, 10.54, 23.33], [2.14, 8.13, 23.74], [0.72, 5.72, 24.14], [2.13, 3.31, 24.6], [0.72, 0.87, 25.03], [2.14, 11.76, 25.52], [0.72, 9.32, 25.88], [2.12, 6.91, 26.29], [0.71, 4.56, 26.72], [2.13, 2.04, 27.12], [4.94, 8.67, 2.57], [3.53, 11.18, 2.97], [4.94, 0.29, 3.4], [3.53, 2.7, 3.81], [4.95, 5.14, 4.17], [3.53, 7.49, 4.66], [4.94, 9.93, 5.08], [3.53, 12.34, 5.55], [4.95, 1.51, 5.95], [3.54, 3.91, 6.35], [4.95, 6.3, 6.78], [3.54, 8.72, 7.2], [4.95, 11.13, 7.66], [3.53, 0.29, 8.09], [4.96, 2.68, 8.52], [3.54, 5.1, 8.93], [4.95, 7.51, 9.32], [3.54, 9.91, 9.77], [4.96, 12.37, 10.18], [3.54, 1.46, 10.7], [4.96, 3.9, 11.06], [3.53, 6.33, 11.47], [4.95, 8.66, 11.88], [3.56, 11.19, 12.22], [4.99, 0.25, 13.02], [3.56, 2.68, 13.16], [4.93, 5.2, 13.58], [3.51, 7.53, 14.21], [4.76, 9.94, 14.23], [5.01, 3.31, 15.42], [3.61, 0.9, 15.49], [5.04, 11.82, 16.08], [3.53, 9.3, 16.49], [4.98, 6.85, 16.68], [3.58, 4.55, 17.4], [5.01, 2.04, 17.8], [3.6, 12.94, 18.22], [4.99, 10.52, 18.62], [3.58, 8.08, 18.97], [4.99, 5.73, 19.48], [3.58, 3.29, 19.91], [4.99, 0.88, 20.37], [3.57, 11.72, 20.76], [4.98, 9.31, 21.16], [3.56, 6.92, 21.6], [4.97, 4.5, 22.02], [3.56, 2.1, 22.48], [4.98, 12.93, 22.9], [3.55, 10.54, 23.33], [4.96, 8.13, 23.74], [3.55, 5.71, 24.14], [4.96, 3.31, 24.6], [3.55, 0.87, 25.03], [4.96, 11.76, 25.52], [3.54, 9.32, 25.88], [4.95, 6.91, 26.29], [3.54, 4.56, 26.72], [4.95, 2.04, 27.12], [7.77, 8.67, 2.57], [6.35, 11.18, 2.97], [7.77, 0.29, 3.4], [6.36, 2.7, 3.81], [7.77, 5.14, 4.17], [6.36, 7.49, 4.66], [7.77, 9.93, 5.09], [6.36, 12.34, 5.55], [7.77, 1.51, 5.94], [6.36, 3.91, 6.36], [7.78, 6.31, 6.79], [6.36, 8.72, 7.2], [7.78, 11.13, 7.67], [6.38, 0.29, 8.09], [7.78, 2.69, 8.53], [6.37, 5.09, 8.93], [7.78, 7.51, 9.33], [6.37, 9.92, 9.78], [7.81, 12.33, 10.27], [6.37, 1.46, 10.69], [7.79, 3.9, 11.07], [6.38, 6.32, 11.48], [7.8, 8.71, 11.89], [6.32, 11.18, 12.25], [7.84, 0.1, 13.05], [6.42, 2.66, 13.16], [7.79, 5.23, 13.61], [6.32, 7.49, 14.21], [7.48, 9.93, 14.23], [7.83, 3.3, 15.43], [6.43, 0.89, 15.48], [7.87, 11.83, 16.05], [6.35, 9.3, 16.54], [7.81, 6.87, 16.64], [6.41, 4.55, 17.4], [7.83, 2.04, 17.8], [6.43, 12.93, 18.21], [7.83, 10.52, 18.59], [6.4, 8.08, 18.99], [7.82, 5.73, 19.47], [6.4, 3.3, 19.91], [7.82, 0.88, 20.37], [6.4, 11.71, 20.75], [7.81, 9.31, 21.15], [6.39, 6.92, 21.6], [7.8, 4.5, 22.02], [6.39, 2.1, 22.49], [7.8, 12.93, 22.9], [6.38, 10.54, 23.33], [7.79, 8.13, 23.74], [6.38, 5.71, 24.14], [7.78, 3.31, 24.6], [6.37, 0.87, 25.03], [7.78, 11.76, 25.52], [6.37, 9.32, 25.88], [7.77, 6.91, 26.29], [6.36, 4.56, 26.72], [7.78, 2.04, 27.12]]}, "notes_on_the_results": {"doubts": ["For the Al interstitial, at the boundary: its highest hop along [11-3] moves 3 atoms at once, by 7.6 Å in all, in a cell only 8.5 Å wide, so its barrier may depend on that width."]}, "run_times": ["search for forms and paths on the learned potential PET-MAD, 2 runs (203 to 205 atoms): 476 to 7,058 s each on 16 vCPUs (Intel Xeon).", "r²SCAN relaxations of forms, paths and saddles in the DFT code, 25 runs (107 to 205 atoms): 49 to 1,366 s each on 8 vCPUs (AMD EPYC, Intel Xeon).", "search for forms and paths on the learned potential PET-MAD, 12 runs (107 to 205 atoms): 2 to 695 s each on 8 vCPUs (AMD EPYC, Intel Xeon).", "r²SCAN single point, with a search for lower electronic states, in the DFT code, 19 runs (203 to 205 atoms): 16 to 28 s each on one H100.", "PBEsol stresses of the perfect crystal, for its lattice, in the DFT code (1 atoms): 4 s on 16 vCPUs (AMD EPYC).", "PBEsol single point, with a search for lower electronic states, in the DFT code, 4 runs (203 atoms): 14 to 19 s each on one H100.", "RPBE stresses of the perfect crystal, for its lattice, in the DFT code (1 atoms): 4 s on 16 vCPUs (AMD EPYC).", "RPBE single point, with a search for lower electronic states, in the DFT code, 4 runs (203 atoms): 14 to 16 s each on one H100.", "PBEsol single point, with a search for lower electronic states, in the DFT code, 4 runs (204 to 205 atoms): 112 to 214 s each on 16 vCPUs (AMD EPYC, Intel Xeon).", "RPBE single point, with a search for lower electronic states, in the DFT code, 4 runs (204 to 205 atoms): 124 to 436 s each on 16 vCPUs (AMD EPYC, AMD EPYC 9R45, Intel Xeon).", "r²SCAN single point, with a search for lower electronic states, in the DFT code (204 atoms): 198 s on 16 vCPUs (AMD EPYC).", "r²SCAN single point, with a search for lower electronic states, in the DFT code, 5 runs (107 to 109 atoms): 74 to 95 s each on 8 vCPUs (AMD EPYC).", "PBEsol single point, with a search for lower electronic states, in the DFT code, 5 runs (107 to 109 atoms): 36 to 44 s each on 8 vCPUs (AMD EPYC).", "RPBE single point, with a search for lower electronic states, in the DFT code, 5 runs (107 to 109 atoms): 38 to 50 s each on 8 vCPUs (AMD EPYC)."]}